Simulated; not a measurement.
{"series": "A monolayer of CuInP₂Se₆, of CuInP₂S₆'s type", "what_changes": "the density of added electrons", "about": "These values are gathered from the members' own records, and the series may have further members that aren't given here. A pair of members is compared in the methods that have both. The methods disagree on it if two put it in opposite orders, each by more than any stated margin, and it's otherwise too close to tell if one is within that margin. Signs are counted likewise. A percentage is null where the mean size is within the margin. Agreement between methods doesn't show that they're right.", "quantities": [{"quantity": "the potential's step in the polar form, in mV", "methods_and_checks": ["Plane-wave PAW DFT in VASP, for free-standing layers with static nuclei, each in its method's own structure. Each layer's type of structure is assumed, and it may never have been made in that form. A step is the electrostatic potential in the vacuum above less that below. The top of the reversal is the highest point of the path by which every cell reverses at once, with the lattice held and with no field or carriers. The response to carriers wasn't checked against measurements in these layers. The atoms are held."], "members": [{"member": "−10×10¹³ electrons/cm²", "r²SCAN+rVV10": 412.6, "PBEsol": 352.7, "PBEsol with spin–orbit coupling": 347.8, "LDA": 343.9}, {"member": "−3×10¹³ electrons/cm²", "r²SCAN+rVV10": 407.3, "PBEsol": 344.3, "PBEsol with spin–orbit coupling": 340.2, "LDA": 335.8}, {"member": "−1×10¹³ electrons/cm²", "r²SCAN+rVV10": 389.9, "PBEsol": 327.7, "PBEsol with spin–orbit coupling": 325.0, "LDA": 321.8}, {"member": "0×10¹³ electrons/cm²", "r²SCAN+rVV10": 374.1, "PBEsol": 316.0, "PBEsol with spin–orbit coupling": 314.5, "LDA": 311.9}, {"member": "+1×10¹³ electrons/cm²", "r²SCAN+rVV10": 364.8, "PBEsol": 313.1, "PBEsol with spin–orbit coupling": 311.6, "LDA": 312.2}, {"member": "+3×10¹³ electrons/cm²", "r²SCAN+rVV10": 348.7, "PBEsol": 309.4, "PBEsol with spin–orbit coupling": 308.0, "LDA": 313.4}], "agreement": {"margin": 0.5, "all methods": {"on_each_member's_sign": {"agree": 6, "disagree": 0}, "on_each_pair's_order": {"agree": 12, "disagree": 2, "too_close_to_tell": 1}}, "PBEsol against r²SCAN+rVV10": {"on_each_member's_sign": {"agree": 6, "disagree": 0}, "on_each_pair's_order": {"agree": 15, "disagree": 0}, "mean_difference": -55.7, "mean_absolute_difference_as_percent_of_the_mean_size": 14.5, "mean_absolute_difference_in_changes_between_members_as_percent_of_their_mean_size": 32.8}, "PBEsol with spin–orbit coupling against r²SCAN+rVV10": {"on_each_member's_sign": {"agree": 6, "disagree": 0}, "on_each_pair's_order": {"agree": 15, "disagree": 0}, "mean_difference": -58.4, "mean_absolute_difference_as_percent_of_the_mean_size": 15.2, "mean_absolute_difference_in_changes_between_members_as_percent_of_their_mean_size": 37.2}, "LDA against r²SCAN+rVV10": {"on_each_member's_sign": {"agree": 6, "disagree": 0}, "on_each_pair's_order": {"agree": 12, "disagree": 2, "too_close_to_tell": 1}, "mean_difference": -59.7, "mean_absolute_difference_as_percent_of_the_mean_size": 15.6, "mean_absolute_difference_in_changes_between_members_as_percent_of_their_mean_size": 50.8}}}, {"quantity": "the energy of the top of the reversal over the polar form, in meV per cell", "methods_and_checks": ["Plane-wave PAW DFT in VASP, for free-standing layers with static nuclei, each in its method's own structure. Each layer's type of structure is assumed, and it may never have been made in that form. A step is the electrostatic potential in the vacuum above less that below. The top of the reversal is the highest point of the path by which every cell reverses at once, with the lattice held and with no field or carriers. The response to carriers wasn't checked against measurements in these layers. The atoms are held."], "members": [{"member": "−10×10¹³ electrons/cm²", "r²SCAN+rVV10": -63.02, "PBEsol": -93.85, "LDA": -96.11}, {"member": "−3×10¹³ electrons/cm²", "r²SCAN+rVV10": 56.53, "PBEsol": 14.25, "LDA": 8.71}, {"member": "−1×10¹³ electrons/cm²", "r²SCAN+rVV10": 95.48, "PBEsol": 46.89, "LDA": 39.8}, {"member": "0×10¹³ electrons/cm²", "r²SCAN+rVV10": 115.5, "PBEsol": 63.37, "LDA": 55.65}, {"member": "+1×10¹³ electrons/cm²", "r²SCAN+rVV10": 113.91, "PBEsol": 62.35, "LDA": 55.11}, {"member": "+3×10¹³ electrons/cm²", "r²SCAN+rVV10": 108.73, "PBEsol": 57.49, "LDA": 50.02}], "agreement": {"margin": 0.05, "all methods": {"on_each_member's_sign": {"agree": 6, "disagree": 0}, "on_each_pair's_order": {"agree": 15, "disagree": 0}}, "PBEsol against r²SCAN+rVV10": {"on_each_member's_sign": {"agree": 6, "disagree": 0}, "on_each_pair's_order": {"agree": 15, "disagree": 0}, "mean_difference": -46.1, "mean_absolute_difference_as_percent_of_the_mean_size": 50.0, "mean_absolute_difference_in_changes_between_members_as_percent_of_their_mean_size": 12.7}, "LDA against r²SCAN+rVV10": {"on_each_member's_sign": {"agree": 6, "disagree": 0}, "on_each_pair's_order": {"agree": 15, "disagree": 0}, "mean_difference": -52.3, "mean_absolute_difference_as_percent_of_the_mean_size": 56.8, "mean_absolute_difference_in_changes_between_members_as_percent_of_their_mean_size": 15.7}}}]}